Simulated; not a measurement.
{"formula": "Ba3Sn", "space_group": "P6_3/m", "property": "magnetic ground state among collinear orders", "method": {"name": "r²SCAN", "program": "dft", "known_error": "On metals with no moment on V to Ni or in an f shell in our tests, it told rightly whether a magnet has a net moment or is an antiferromagnet in 4 of 7, gave moments to 7 of 18 that have no magnetic order, and made weak magnets' moments several times too large. Its competing phases and elements may have used any of our builds. Put on one zero, their energies agreed within 0.13 meV per atom in nine of ten, but about one magnetic run in fifty ended in another state."}, "notes": ["The values leave out spin–orbit coupling."], "caution": "Some of these results are doubtful; see the notes after them.", "values": {"magnetic_order": "none", "kind_of_order_is_decided_in_this_method": true, "net_moment_μB_per_formula_unit": 0.0}, "structure": {"cell": {"a": 8.345, "c": 6.105}, "sites": [["Ba", "6h", 0.3609, 0.1059, 0.25], ["Sn", "2c", "1/3", "2/3", 0.25]], "relaxed_in": "r²SCAN", "starting_structure": "a guess, made by putting other elements into another crystal's structure, and relaxing or resizing it with learned potentials"}, "ground_state": {"method": "r²SCAN", "program": "dft", "energy_above_hull_meV_per_atom": 60}, "notes_on_the_results": {"notes": ["Learned potentials relaxed some other structures of this formula and put them higher, and DFT didn't calculate them, so one may still be lower.", "No moments survive from a start with parallel spins."]}}